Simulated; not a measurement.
{"property": "segregation of a dopant, solute or vacancy to a planar fault", "host": "Mo", "host_structure": "bcc", "fault": "top of the slip by 1/2[1 -1 1] on (1 1 0)", "guest": "Pd on a site of Mo", "series": ["Guests on sites of Mo at the top of the slip by 1/2[1 -1 1] on (1 1 0) in bcc Mo"], "definition": "A segregation energy is that of the cell with the guest at a site, less that with it at the reference, 10.1 Å from the fault's middle. A negative one means that the fault binds the guest. The crystal has slipped by 0.50 of the vector, where its energy is highest, so a negative one lowers the barrier to slip.", "method": "r²SCAN, with plane waves and PAW, in a fixed periodic cell of 120 sites, in which the faults lie 22 Å apart and the guest 8.9 Å from its images. The learned potential PET-MAD, which knows no charge, relaxed 15 starts, with the guest or its neighbours pushed off each site. r²SCAN relaxed every atom, from each ideal site, keeping each start's symmetry, with each atomic plane's centre held sideways. The plane waves faded out smoothly about a cutoff of 450 eV, with Gaussian smearing of 0.2 eV, and energies are taken to zero width. It was relaxed on 4×3×1 k-points, and its energy is on 7×6×2 (generalised). The DFT code's search for lower electronic states ran on each final structure, on the coarser mesh, and included magnetic ones. PBEsol and RPBE repeated the main sites as single points on r²SCAN's structures, at 360 and 360 eV. The structures were scaled by 0.993 for PBEsol and 1.008 for RPBE, which brings the pure host to that functional's own volume. There is no spin–orbit coupling, and no vibration or temperature. Neighbours are listed out to 3.33 Å, or to 1.22 times the nearest one's distance if that is more.", "known_errors": "These segregation energies haven't been checked against measurements. Wider or longer cells, or denser k-meshes, moved the energies of ten substitutional solutes in nonmagnetic elemental metals by 0.005 eV (5%) on average, and at most by 0.02. Larger cells weren't tried in compounds. A search with three times the starts and no symmetry changed one of 13 cases drawn at random, none of them an interstitial, by over 0.01 eV. That was Ni in TiN, by 0.06, which can leave its site in several directions. A metal's expansion is an estimate, corrected by the finer mesh's stress and a guessed stiffness, and can differ by 0.05 Å from its relaxed structure's.", "segregation_energy_on_the_site_nearest_the_fault's_middle_eV": {"r2SCAN": -0.933, "PBEsol": -0.882, "RPBE": -0.855}, "agreement": "The methods agree on the sign. They span 0.078, or 9% of their mean size.", "sites": [{"height_ang": -1.21, "segregation_energy_eV": {"r2SCAN": -0.933, "PBEsol": -0.882, "RPBE": -0.855}, "r2SCAN": {"without_the_guest": {"neighbours_ang": "2 Mo at 2.723, 4 Mo at 2.729, 2 Mo at 2.787, 2 Mo at 3.145, 2 Mo at 3.151", "bader_charge_e": -0.01}, "neighbours_ang": "2 Mo at 2.721, 1 Mo at 2.769, 3 Mo at 2.775, 2 Mo at 2.811, 1 Mo at 3.062, 3 Mo at 3.069", "move_off_the_site_ang": 0.04, "bader_charge_e": -0.87, "segregation_on_the_coarser_mesh_eV": -0.936}}, {"height_ang": -3.44, "segregation_energy_eV": {"r2SCAN": -0.208, "PBEsol": -0.177, "RPBE": -0.173}, "r2SCAN": {"without_the_guest": {"neighbours_ang": "4 Mo at 2.723, 4 Mo at 2.729, 4 Mo at 3.146, 2 Mo at 3.151", "bader_charge_e": 0.0}, "neighbours_ang": "2 Mo at 2.773, 4 Mo at 2.780, 2 Mo at 2.800, 2 Mo at 3.025, 2 Mo at 3.106, 2 Mo at 3.130", "move_off_the_site_ang": 0.04, "bader_charge_e": -0.88, "segregation_on_the_coarser_mesh_eV": -0.205}}, {"height_ang": -5.66, "segregation_energy_eV": {"r2SCAN": 0.04}, "r2SCAN": {"without_the_guest": {"neighbours_ang": "2 Mo at 2.723, 6 Mo at 2.729, 2 Mo at 3.146, 4 Mo at 3.152", "bader_charge_e": 0.0}, "neighbours_ang": "3 Mo at 2.775, 3 Mo at 2.779, 2 Mo at 2.784, 4 Mo at 3.095, 2 Mo at 3.106", "move_off_the_site_ang": 0.01, "bader_charge_e": -0.88, "segregation_on_the_coarser_mesh_eV": 0.038}}, {"height_ang": -7.89, "segregation_energy_eV": {"r2SCAN": 0.015}, "r2SCAN": {"without_the_guest": {"neighbours_ang": "8 Mo at 2.729, 6 Mo at 3.151", "bader_charge_e": 0.0}, "neighbours_ang": "5 Mo at 2.777, 3 Mo at 2.784, 2 Mo at 3.094, 4 Mo at 3.102", "move_off_the_site_ang": 0.01, "bader_charge_e": -0.88, "segregation_on_the_coarser_mesh_eV": 0.005}}, {"height_ang": -10.11, "role": "the reference", "stands_at_eV": 0.0, "r2SCAN": {"without_the_guest": {"neighbours_ang": "8 Mo at 2.729, 6 Mo at 3.151", "bader_charge_e": 0.0}, "neighbours_ang": "5 Mo at 2.778, 3 Mo at 2.782, 4 Mo at 3.098, 2 Mo at 3.103", "move_off_the_site_ang": 0.0, "bader_charge_e": -0.88}}], "change_in_the_fault's_energy_for_each_percent_of_those_sites_mJ_per_m2": {"about": "It's an estimate for dilute guests spread at random, with no segregation. One part sums the energies on the 6 atomic planes of Mo nearest the fault, and is uncertain by about 2.1, from the reference alone. The other is from the fault's own stress, as each per cent changes the lattice by −0.012%, taken as alike along all axes.", "r2SCAN": -50.6, "its_parts": {"from_the_sites": -50.3, "from_the_lattice": -0.3}}, "relaxation_volume_at_the_reference_from_the_cell's_pressure_r2SCAN_ang3": -0.6, "clean_fault_r2SCAN": {"energy_mJ_per_m2": 1555, "expansion_along_the_normal_ang": 0.18, "volume_for_each_site_ang3": 15.77}, "perfect_crystal_r2SCAN": {"space_group": "Im-3m (229)", "unstrained_cell_to_which_the_indices_refer": {"a_ang": 3.151, "b_ang": 3.151, "c_ang": 3.151, "alpha": 90.0, "beta": 90.0, "gamma": 90.0}, "bulk_modulus_at_fixed_shape_and_sites_GPa": 272}, "structures_r2SCAN": {"about": "The atoms are those nearest the guest, in Å from it, with z along the fault's normal.", "cell_ang": [[7.277, -5.145, 0.0], [1.819, 10.291, 0.0], [0.455, -1.286, 22.457]], "at_a_height_of_-1.21_ang": ["Pd 0.000 0.000 0.000", "Mo -0.928 -1.305 -2.199", "Mo 0.927 1.311 -2.198", "Mo 1.370 -0.020 2.406", "Mo -1.373 0.032 2.410", "Mo 2.775 -0.013 0.095", "Mo -2.775 0.016 0.095", "Mo -0.945 2.647 0.049", "Mo 0.946 -2.648 0.045", "Mo -1.764 -2.503 0.034", "Mo 1.788 -1.259 -2.150", "Mo -1.786 1.264 -2.150", "Mo 1.764 2.513 0.033", "Mo -0.482 -2.592 2.487", "Mo 0.482 2.602 2.487", "Mo 2.264 -2.524 2.445", "Mo -2.261 2.531 2.453", "Mo 0.001 0.004 -4.405", "Mo -3.638 -1.279 -2.179", "Mo 3.638 1.285 -2.177", "Mo 0.010 -3.859 -2.176", "Mo -0.010 3.864 -2.177", "Mo -3.634 2.582 0.008", "Mo -3.184 -2.575 2.451", "Mo 3.188 2.573 2.447", "Mo 4.103 0.011 2.491", "Mo 0.453 -1.274 4.661", "Mo -0.452 1.278 4.662"], "at_the_reference": ["Pd 0.000 0.000 0.000", "Mo -0.931 2.615 0.004", "Mo 0.928 -2.617 0.003", "Mo 2.779 -0.006 0.000", "Mo 0.929 1.311 -2.268", "Mo 0.927 1.310 2.268", "Mo -0.930 -1.313 2.269", "Mo -0.932 -1.316 -2.267", "Mo -2.782 0.002 0.004", "Mo -1.788 1.263 -2.190", "Mo 1.787 -1.266 -2.190", "Mo -1.788 1.263 2.195", "Mo 1.786 -1.266 2.195", "Mo 1.791 2.532 0.002", "Mo -1.792 -2.535 0.002", "Mo -0.001 -0.001 -4.454", "Mo -0.003 3.858 -2.226", "Mo 3.639 1.283 -2.228", "Mo 3.637 -2.574 0.004", "Mo 3.639 1.283 2.232", "Mo -0.003 3.859 2.231", "Mo -3.640 -1.286 -2.227", "Mo 0.001 -3.861 -2.227", "Mo 0.002 -3.862 2.230", "Mo -3.641 -1.286 2.231", "Mo -0.001 -0.001 4.462"]}, "run_times": ["r²SCAN relaxation of the perfect crystal, in the DFT code (1 atoms): 13 s on 8 vCPUs (AMD EPYC).", "r²SCAN single points of the perfect crystal, in the DFT code (10 atoms): 82 s on 8 vCPUs (AMD EPYC).", "r²SCAN relaxations and single points along a slip, in the DFT code (10 atoms): 1,217 s on 16 vCPUs (AMD EPYC).", "a search of a guest's sites and forms on the learned potential PET-MAD (120 atoms): 30 s on 16 vCPUs (AMD EPYC).", "r²SCAN runs of the wide cell without a guest, in the DFT code, 2 runs (120 atoms): 407 to 1,211 s each on 16 vCPUs (AMD EPYC).", "r²SCAN relaxation and single point of a guest at one site, in the DFT code, 5 runs (120 atoms): 2,231 to 2,674 s each on 16 vCPUs (AMD EPYC).", "PBEsol search for the perfect crystal's volume, in the DFT code (1 atoms): 5 s on 8 vCPUs (AMD EPYC).", "PBEsol single points on r²SCAN's structures, in the DFT code, 3 runs (120 atoms): 653 to 870 s each on 16 vCPUs (AMD EPYC).", "RPBE search for the perfect crystal's volume, in the DFT code (1 atoms): 6 s on 8 vCPUs (AMD EPYC).", "RPBE single points on r²SCAN's structures, in the DFT code, 3 runs (120 atoms): 848 to 1,196 s each on 16 vCPUs (AMD EPYC, Intel Xeon)."]}